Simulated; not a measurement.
{"material": "P-3m1 La₂O₃(01-11) on Pnma BaCu₂S₂(101)", "family": "junctions of semiconductors and insulators", "design": {"substrate": "BaCu2S2", "film": "La2O3", "fit": 1}, "method": "One abrupt interface between two stoichiometric slabs in vacuum, at 0 K, with the film strained to the substrate. Indices are on the axes of each space group's standard setting. Each crystal was relaxed beforehand in r²SCAN+rVV10 in VASP. The learned potential PET-MAD ranked its faces and endings, and with D3 chose the arrangement, and but for magnetic metals and some other magnets set the film's thinning and inner displacements and each slab's far face, which DFT holds as they are. r²SCAN+rVV10 in our DFT code (PAW, 480 eV, dipole correction) relaxed up to 6 Å on each side of the interface, and the same atoms of each slab alone, for up to three pairs of endings. The values are those of the pair with the highest work of separation less the cost of its two cuts, which is the potential's less what the bare slabs gain in DFT. Band edges are those of the unstrained bulk crystals in HSE06, plus any spin–orbit shift from r²SCAN in VASP, lined up by the atoms' potentials in each slab's middle, and followed to the interface along any field there.", "check_against_measurements": {"summary": "The valence offsets were compared with published measurements on 103 pairs, whatever face was measured, and the conduction offsets on 40, many of them derived from measured gaps. They were 0.91 and 0.93 eV off (root mean square). Half of the valence offsets were within 0.38 eV, but 19 missed by over 1 eV, and the worst by 3.9 eV. Sorted afterwards, those with a face that is said to be made neutral by a partly filled plane, or with a warning of a field, did no better than predicting no change, and those with a gap of over 6 eV were about 1.2 eV off. The work and the dipole are unchecked. About a fifth of the library was added after this comparison: most of its magnets, ordered alloys and semimetals, every crystal of over 24 atoms, and those with Pr, Nd or a noble gas.", "properties": {"valence offset": {"bar": "missed, with a mean error in a change of 0.92 eV, against a bar of 0.35 and 1.76 for predicting no change", "least_change_taken_as_resolved": "0.95 eV"}, "conduction offset": {"bar": "missed, with a mean error in a change of 0.70 eV, against a bar of 0.35 and 1.42 for predicting no change", "least_change_taken_as_resolved": "0.95 eV"}}}, "warnings": ["Nothing tests how far the two crystals would react in time, or whether this interface could be grown. Other faces, endings or oxygen contents can give very different values."], "substrate": {"formula": "BaCu2S2", "space_group": "Pnma", "lattice_lengths_A": [9.189, 4.003, 10.32], "face": "(101)", "cells_in_the_ending": 1, "outer_planes_before_relaxing": "CuS, S at 0.6 Å, BaCu at 0.9 Å, BaCu at 1.8 Å", "on_the_relaxed_bare_face": "each element's outermost atom lies at a depth of 0.0 Å for S, 0.6 Å for Cu and 0.9 Å for Ba", "hse06_gap_eV": 2.03, "r2scan_rvv10_gap_without_spin_orbit_coupling_eV": 1.29, "spin_orbit_coupling_included": true, "bare_ionisation_energy_eV": 5.05, "bare_electron_affinity_eV": 3.02}, "film": {"formula": "La2O3", "space_group": "P-3m1", "lattice_lengths_A": [3.924, 3.924, 6.077], "face": "(01-11)", "cells_in_the_ending": 1, "outer_planes_before_relaxing": "O, LaO at 0.8 Å, La at 1.2 Å, O at 1.9 Å", "on_the_relaxed_bare_face": "each element's outermost atom lies at a depth of 0.0 Å for O and 0.6 Å for La", "note": "The lattice lengths are the unstrained crystal's, and the bare levels the strained film's.", "hse06_gap_eV": 5.27, "r2scan_rvv10_gap_without_spin_orbit_coupling_eV": 4.18, "spin_orbit_coupling_included": true, "bare_ionisation_energy_eV": 5.92, "bare_electron_affinity_eV": 0.64}, "fit": "2 cells of La₂O₃(01-11) on 1 of BaCu₂S₂(101), with [2-1-10] along [010], in 55.3 Å² and 150 atoms; the film is strained by +2.0% and −0.8% in the plane and −0.9% along its normal", "values": {"valence_offset_eV": -2.33, "conduction_offset_eV": 0.91, "work_of_separation_J_per_m2": 1.14, "shortest_distance_across_A": 2.1, "interface_dipole_eV": -1.47, "alignment": "straddling (type I), with the lower conduction edge in BaCu₂S₂ and the higher valence edge in BaCu₂S₂"}, "standard_errors": {}, "definitions": {"valence_offset_eV": "The film's valence edge less the substrate's.", "conduction_offset_eV": "The film's conduction edge less the substrate's.", "work_of_separation_J_per_m2": "The energy to part the interface into two relaxed slabs, with the film still strained.", "shortest_distance_across_A": "The shortest distance between an atom of the substrate and one of the film.", "interface_dipole_eV": "How far joining raises the film's levels against the substrate's, from where a common vacuum level puts them."}, "search": ["the learned potential PET-MAD, with D3's dispersion, relaxed 48 placings of 3 pairs of endings, and has a work of separation of 1.24 J/m² for this one", "BaCu₂S₂ ends, before relaxing and in one cell of its face, in CuS, S at 0.6 Å, BaCu at 0.9 Å, BaCu at 1.8 Å", "La₂O₃ ends, before relaxing and in one cell of its face, in O, LaO at 0.8 Å, La at 1.2 Å, O at 1.9 Å"], "other_endings": ["in the same DFT with BaCu₂S₂ ending in S₂, BaCu at 0.6 Å, Cu at 1.0 Å, Cu at 1.5 Å, which ranks 0.09 J/m² behind: valence offset −2.16 eV, conduction offset +1.08 eV, dipole −1.07 eV and work of separation 1.06 J/m², with a bare ionisation energy of 4.83 eV for BaCu₂S₂ and O–Cu nearest across (its joined cell's furthest atom, of O, moved 0.58 Å)", "in the same DFT with BaCu₂S₂ ending in S, BaCu at 1.2 Å, CuS at 2.1 Å, S₂ at 3.1 Å, which ranks 0.33 J/m² behind: valence offset −1.26 eV, conduction offset +1.98 eV, dipole −0.47 eV and work of separation 0.85 J/m², with a bare ionisation energy of 5.13 eV for BaCu₂S₂ and O–Ba nearest across (its joined cell's furthest atom, of S, moved 1.13 Å)"], "bonding": "shortest distance across 2.10 Å (O–Cu, the film's atom first); contacts within 1.17 times their covalent radii and 0.7 Å of both atoms' shortest: O–Cu 3.6 per nm² at 2.10–2.16 Å, O–Ba 1.8 per nm² at 2.79 Å, La–S 7.2 per nm² at 2.92–3.26 Å, La–Cu 1.8 per nm² at 3.60 Å", "structure": {"cell_A": [[4.003, 0.0, 0.0], [0.0, 13.818, 0.0], [0.0, 0.0, 60.48]], "symbols": "S S Cu Ba Cu Cu Ba Cu S S S Cu S Ba Cu Cu Ba S Cu S S S Cu Ba Cu Cu Ba Cu S S S Cu S Ba Cu Cu Ba S Cu S S S Cu Ba Cu Cu Ba Cu S S S Cu S Ba Cu Cu Ba S Cu S S S Cu Ba Cu Cu Ba Cu S S S Cu S Ba Cu Cu Ba S Cu S O La O La O O La O La O O La O La O O La O La O O La O La O O La O La O O La O La O O La O La O O La O La O O La O La O O La O La O O La O La O O La O La O O La O La O", "substrate_atoms": 80, "positions_from_the_learned_potential_A": [[1.01, 13.59, 6.72], [3.0, 6.07, 7.06], [3.01, 0.64, 7.27], [1.0, 3.64, 7.44], [3.0, 8.12, 8.02], [1.0, 6.6, 8.2], [3.0, 11.53, 8.44], [1.01, 0.48, 8.93], [1.0, 9.06, 8.84], [3.0, 1.94, 9.25], [1.0, 5.17, 10.1], [3.0, 4.0, 10.26], [1.0, 12.66, 10.58], [3.0, 7.3, 11.0], [1.0, 10.15, 10.94], [3.0, 12.63, 11.78], [1.0, 1.68, 11.82], [3.0, 10.15, 12.19], [1.0, 5.04, 12.54], [3.0, 3.86, 12.74], [1.0, 7.19, 13.54], [3.0, 0.05, 13.8], [3.0, 8.53, 13.96], [1.0, 11.32, 14.25], [3.0, 2.3, 14.56], [1.0, 0.62, 15.08], [3.0, 5.42, 15.39], [1.0, 8.2, 15.68], [1.0, 2.87, 15.84], [3.0, 9.54, 16.1], [1.0, 12.87, 16.89], [3.0, 11.69, 17.09], [1.0, 6.58, 17.45], [3.0, 1.23, 17.82], [1.0, 4.1, 17.86], [3.0, 6.52, 18.64], [1.0, 9.39, 18.69], [3.0, 4.04, 19.05], [1.0, 12.75, 19.41], [3.0, 11.57, 19.61], [1.0, 1.08, 20.4], [3.0, 7.76, 20.67], [3.0, 2.42, 20.82], [1.0, 5.21, 21.11], [3.0, 10.0, 21.42], [1.0, 8.33, 21.94], [3.0, 13.12, 22.25], [1.0, 2.09, 22.55], [1.0, 10.57, 22.7], [3.0, 3.43, 22.96], [1.0, 6.76, 23.76], [3.0, 5.58, 23.96], [1.0, 0.47, 24.31], [3.0, 8.94, 24.68], [1.0, 11.81, 24.72], [3.0, 0.41, 25.5], [1.0, 3.28, 25.55], [3.0, 11.75, 25.91], [1.0, 6.64, 26.27], [3.0, 5.46, 26.47], [1.0, 8.79, 27.26], [3.0, 1.65, 27.53], [3.0, 10.13, 27.68], [1.0, 12.91, 27.98], [3.02, 3.9, 28.3], [1.01, 2.26, 28.77], [3.02, 6.97, 29.15], [1.01, 9.73, 29.4], [0.95, 4.46, 29.66], [3.02, 11.14, 29.78], [1.0, 0.72, 30.52], [3.0, 13.33, 30.68], [1.11, 8.17, 31.18], [2.96, 2.88, 31.68], [0.82, 5.74, 31.79], [3.15, 8.03, 32.43], [1.01, 10.94, 32.29], [2.8, 5.7, 32.94], [0.99, 0.5, 32.91], [3.0, 13.15, 33.08], [1.27, 0.69, 53.76], [3.27, 1.8, 53.21], [1.27, 3.8, 52.78], [3.27, 5.57, 52.62], [1.27, 6.66, 52.01], [3.28, 2.32, 50.94], [1.27, 3.45, 50.34], [3.27, 5.33, 50.11], [3.27, 0.25, 49.72], [1.27, 1.34, 49.11], [1.28, 4.0, 48.02], [3.28, 5.13, 47.38], [3.27, 0.06, 47.1], [1.27, 1.9, 46.83], [3.27, 3.03, 46.19], [3.28, 5.65, 45.08], [3.28, 13.68, 44.44], [1.27, 1.71, 44.16], [3.28, 3.55, 43.89], [1.27, 4.68, 43.25], [3.28, 0.38, 42.14], [1.28, 1.51, 41.5], [3.27, 3.35, 41.22], [1.27, 5.19, 40.95], [3.27, 6.32, 40.31], [1.17, 2.15, 39.23], [3.16, 3.26, 38.5], [1.11, 4.93, 38.09], [1.13, 0.04, 38.07], [3.14, 1.16, 37.45], [3.0, 3.61, 36.0], [0.93, 4.63, 35.27], [3.81, 6.69, 35.62], [2.99, 1.38, 35.16], [0.98, 2.34, 33.94], [3.27, 7.6, 53.76], [1.27, 8.71, 53.21], [3.27, 10.71, 52.78], [1.27, 12.48, 52.62], [3.27, 13.57, 52.01], [1.27, 9.23, 50.94], [3.27, 10.36, 50.34], [1.27, 12.24, 50.11], [1.27, 7.15, 49.72], [3.27, 8.25, 49.11], [3.28, 10.91, 48.02], [1.28, 12.03, 47.38], [1.27, 6.97, 47.1], [3.28, 8.81, 46.83], [1.27, 9.94, 46.19], [1.28, 12.56, 45.08], [1.28, 6.77, 44.44], [3.27, 8.62, 44.16], [1.27, 10.46, 43.89], [3.27, 11.59, 43.25], [1.28, 7.29, 42.14], [3.28, 8.42, 41.5], [1.27, 10.26, 41.22], [3.28, 12.1, 40.95], [1.27, 13.23, 40.31], [3.42, 9.01, 39.21], [1.4, 10.07, 38.54], [3.32, 11.87, 38.13], [3.51, 6.88, 37.97], [1.51, 8.05, 37.37], [1.34, 10.48, 36.1], [3.37, 11.65, 35.71], [1.07, 13.52, 35.75], [1.42, 8.33, 35.03], [3.4, 9.52, 34.02]], "relaxed_positions_A": [[1.01, 13.59, 6.72], [3.0, 6.07, 7.06], [3.01, 0.64, 7.27], [1.0, 3.64, 7.44], [3.0, 8.12, 8.02], [1.0, 6.6, 8.2], [3.0, 11.53, 8.44], [1.01, 0.48, 8.93], [1.0, 9.06, 8.84], [3.0, 1.94, 9.25], [1.0, 5.17, 10.1], [3.0, 4.0, 10.26], [1.0, 12.66, 10.58], [3.0, 7.3, 11.0], [1.0, 10.15, 10.94], [3.0, 12.63, 11.78], [1.0, 1.68, 11.82], [3.0, 10.15, 12.19], [1.0, 5.04, 12.54], [3.0, 3.86, 12.74], [1.0, 7.19, 13.54], [3.0, 0.05, 13.8], [3.0, 8.53, 13.96], [1.0, 11.32, 14.25], [3.0, 2.3, 14.56], [1.0, 0.62, 15.08], [3.0, 5.42, 15.39], [1.0, 8.2, 15.68], [1.0, 2.87, 15.84], [3.0, 9.54, 16.1], [1.0, 12.87, 16.89], [3.0, 11.69, 17.09], [1.0, 6.58, 17.45], [3.0, 1.23, 17.82], [1.0, 4.1, 17.86], [3.0, 6.52, 18.64], [1.0, 9.39, 18.69], [3.0, 4.04, 19.05], [1.0, 12.75, 19.41], [3.0, 11.57, 19.61], [1.0, 1.08, 20.4], [3.0, 7.76, 20.67], [3.0, 2.42, 20.82], [1.0, 5.21, 21.11], [3.0, 10.0, 21.42], [1.0, 8.33, 21.94], [3.0, 13.12, 22.25], [1.0, 2.09, 22.55], [1.0, 10.57, 22.7], [3.0, 3.43, 22.96], [1.0, 6.76, 23.76], [3.0, 5.58, 23.96], [1.0, 0.47, 24.31], [3.0, 8.94, 24.68], [1.0, 11.81, 24.72], [3.0, 0.41, 25.5], [1.0, 3.28, 25.55], [3.0, 11.75, 25.91], [1.0, 6.64, 26.27], [3.0, 5.46, 26.47], [1.0, 8.79, 27.26], [3.0, 1.65, 27.53], [3.0, 10.13, 27.68], [1.0, 12.91, 27.98], [3.02, 3.9, 28.29], [1.02, 2.28, 28.78], [3.03, 6.99, 29.15], [1.02, 9.75, 29.4], [0.96, 4.48, 29.65], [3.03, 11.12, 29.81], [1.0, 0.71, 30.53], [3.01, 13.3, 30.71], [1.12, 8.17, 31.21], [2.97, 2.88, 31.63], [0.82, 5.78, 31.81], [3.17, 8.03, 32.46], [1.01, 10.93, 32.33], [2.81, 5.66, 32.95], [0.99, 0.53, 32.9], [3.0, 13.15, 33.1], [1.26, 0.65, 53.82], [3.26, 1.75, 53.27], [1.26, 3.75, 52.84], [3.26, 5.52, 52.68], [1.26, 6.62, 52.07], [3.26, 2.27, 51.0], [1.26, 3.41, 50.41], [3.26, 5.28, 50.17], [3.26, 0.2, 49.79], [1.26, 1.29, 49.17], [1.27, 3.95, 48.08], [3.27, 5.08, 47.44], [3.26, 0.01, 47.17], [1.26, 1.85, 46.89], [3.26, 2.98, 46.26], [3.27, 5.6, 45.14], [3.27, 13.63, 44.5], [1.26, 1.66, 44.22], [3.26, 3.5, 43.95], [1.26, 4.63, 43.31], [3.27, 0.34, 42.2], [1.27, 1.46, 41.56], [3.26, 3.3, 41.28], [1.26, 5.15, 41.01], [3.26, 6.27, 40.37], [1.17, 2.12, 39.29], [3.15, 3.23, 38.55], [1.13, 4.93, 38.27], [1.14, 0.01, 38.11], [3.14, 1.14, 37.47], [2.98, 3.62, 36.04], [0.9, 4.62, 35.22], [3.77, 6.67, 35.66], [2.97, 1.38, 35.18], [0.96, 2.33, 33.98], [3.26, 7.56, 53.82], [1.26, 8.66, 53.27], [3.26, 10.66, 52.84], [1.26, 12.43, 52.68], [3.26, 13.52, 52.07], [1.26, 9.18, 51.0], [3.26, 10.32, 50.41], [1.26, 12.19, 50.17], [1.26, 7.11, 49.79], [3.26, 8.2, 49.17], [3.27, 10.86, 48.08], [1.27, 11.99, 47.44], [1.26, 6.92, 47.17], [3.26, 8.76, 46.89], [1.26, 9.89, 46.26], [1.27, 12.51, 45.14], [1.27, 6.72, 44.5], [3.26, 8.57, 44.22], [1.26, 10.41, 43.95], [3.26, 11.54, 43.31], [1.27, 7.24, 42.2], [3.27, 8.37, 41.56], [1.26, 10.21, 41.28], [3.26, 12.06, 41.01], [1.26, 13.18, 40.37], [3.39, 9.0, 39.27], [1.38, 10.04, 38.58], [3.3, 11.85, 38.17], [3.48, 6.84, 38.03], [1.48, 8.01, 37.42], [1.32, 10.47, 36.13], [3.34, 11.64, 35.73], [1.1, 13.47, 35.8], [1.4, 8.32, 35.08], [3.38, 9.48, 34.05]], "largest_force_eV_per_A": 0.038}, "run_times": ["structure search with the learned potential PET-MAD and D3 (150 atoms): 391 s on 16 vCPUs (AMD EPYC).", "r²SCAN+rVV10 potentials and edges of a bulk crystal in our DFT code, 2 runs (5 to 20 atoms): 6 to 8 s each on 16 vCPUs (AMD EPYC).", "HSE06 band edges of a bulk crystal in our DFT code (20 atoms): 9 s on 60 vCPUs (AMD EPYC).", "HSE06 band edges of a bulk crystal in our DFT code (5 atoms): 7 s on 16 vCPUs (AMD EPYC).", "r²SCAN+rVV10 relaxation of a slab in our DFT code, 7 runs (70 to 150 atoms): 93 to 1,204 s each on 16 vCPUs (AMD EPYC, Intel Xeon).", "r²SCAN+rVV10 single point of a slab in our DFT code, 7 runs (70 to 150 atoms): 52 to 441 s each on 16 vCPUs (AMD EPYC, Intel Xeon)."]}